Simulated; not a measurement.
{"formula": "Pa2PoO7", "space_group": "R-3m", "property": "effective masses", "method": {"name": "r²SCAN without spin–orbit coupling or phonons, as the bare bands' conductivity masses, averaged over each edge's carriers at 300 K", "program": "The DFT code and BoltzTraP2 26.3.1"}, "notes": ["A carrier's mass is the harmonic mean over directions.", "The distance to the next band is the least at one k-point, among the states within 0.1 eV of the edge.", "In reality an actinide's 5f bands are much changed by spin–orbit coupling and by correlation, which are left out, so the figures for any edge that is made of them are only a rough guide.", "Coordinates of k are in the reciprocal axes of the conventional cell.", "The remaining notes are on the crystal's structure and ground state.", "Nearly all the compounds of Po from which the hull is built are copies of like elements' compounds, so a missing competing phase is likelier than usual.", "Few compounds of Pa have been made, so a missing competing phase is likelier than usual.", "Where empty 5f levels set the gap, that in r²SCAN can be far narrower than a hybrid functional's, and we haven't tested it against measurement.", "With spin–orbit coupling a gap in r²SCAN is usually too narrow, so it needn't be nearer the real one than the gap without."], "caution": "Some of these results are doubtful; see the notes after them.", "structure": {"cell": {"a": 3.861, "c": 31.448}, "sites": [["Pa", "6c", 0, 0, 0.4336], ["Po", "3a", 0, 0, 0], ["O", "3b", 0, 0, 0.5], ["O", "6c", 0, 0, 0.0737], ["O", "6c", 0, 0, 0.2207], ["O", "6c", 0, 0, 0.358]], "relaxed_in": "r²SCAN", "starting_structure": "a guess, made by putting other elements into another crystal's structure, with its cell estimated from like compounds, by learned potentials and a fit to DFT's volumes"}, "values": {"electron_mass_mₑ": 11, "electron_masses_by_direction_mₑ": {"in the ab plane": 8.7, "along c": 28}, "electron_density_of_states_mass_mₑ": 24, "effective_density_of_conduction_states_at_300_K_per_cm3": 3e+21, "conduction_bottom_at": "near k = (0.42, 0.16, 0.4)", "distance_to_the_next_conduction_band_eV": 0.0, "hole_mass_mₑ": 2.0, "hole_masses_by_direction_mₑ": {"in the ab plane": 2.7, "along c": 1.3}, "hole_density_of_states_mass_mₑ": 9.1, "effective_density_of_valence_states_at_300_K_per_cm3": 6.9e+20, "valence_top_at": "near k = (0, 0.29, 0.3)", "distance_to_the_next_valence_band_eV": 0.32}, "ground_state": {"method": "r²SCAN", "program": "dft", "energy_above_hull_meV_per_atom": 25, "magnetic_order": "none"}, "notes_on_the_results": {"notes": ["The valence band comes within 0.02 eV of its top at a point near k = (0.16, 0.16, 0) too.", "HSE06 puts the conduction bottom at zone-boundary point k = (0, 0, 1.5), so the electrons' masses may differ from these.", "HSE06 puts the valence top near k = (0.16, 0.16, 0), so the holes' masses may differ from these."], "on_the_method": {"known_error": "We have no test on bands as narrow as its electrons', whose masses depend strongly on the functional, and whose real carriers often hop as small polarons."}}, "run_times": {"this_property": ["r²SCAN single point with band energies, 2 runs (10 atoms, 100 k-points): 6 s (bands at 2 k-points) and 7 s (bands at 49 k-points) on 4 vCPUs (AMD EPYC).", "r²SCAN single point with band energies, 4 runs (10 atoms, 100 k-points): from 15 s (bands at 289 k-points) to 22 s (bands at 262 k-points) on 16 vCPUs (Intel Xeon), summing to 71 s.", "BoltzTraP2, band interpolation and Boltzmann transport (10 atoms, 9 bands, 560 irreducible k-points): 12 s on 4 vCPUs (AMD EPYC).", "Together these used 21 vCPU-minutes."]}}